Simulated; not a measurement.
{"series": "On CoCl₂(10-14) with one added CoCl₂ unit, one Co atom takes one NH₃ after another", "what_changes": "their number", "about": "These values are gathered from the members' own records, and the series may have further members that aren't given here. A pair of members is compared in the methods that have both. The methods disagree on it if two put it in opposite orders, each by more than any stated margin, and it's otherwise too close to tell if one is within that margin. Signs are counted likewise. A percentage is null where the mean size is within the margin. Agreement between methods doesn't show that they're right.", "quantities": [{"quantity": "the energy to take up the last ligand, in eV", "methods_and_checks": ["A model of a step in thermal atomic layer etching. Materials and reagents are varied systematically, so this pair needn't be a known or workable etch. Each value is the energy of its equation's right side less the left, so a large positive one is a very unfavourable step. What isn't in square brackets is a gas. Each gas is the one written molecule, though some would condense or form dimers, as those of Al and Ga do strongly. Plane-wave PAW DFT, with no zero-point terms. Learned potentials proposed the structures, r²SCAN+rVV10 converged them, and any other method is a single point on those. RPBE has no dispersion term, so can put a state that dispersion binds, as it does a large adsorbed molecule, far too high. This sort of step hasn't been checked against measurements on surfaces. With two or more ligands on the atom, one search alone can miss a far lower form. "], "members": [{"member": "1", "note": "[surface] + NH₃ → [Co with 1 NH₃]. It starts from a rebuilt surface, 0.15 eV below the prepared one in r²SCAN+rVV10, in which the Co atom has moved 2.9 Å and has 4 Cl as neighbours. HSE06-D3(BJ) and rev-vdW-DF2 are less sure here.", "r²SCAN+rVV10": -1.58, "HSE06-D3(BJ)": -1.68, "rev-vdW-DF2": -1.32, "RPBE": -0.99, "ωB97M-V": -1.76}, {"member": "2", "note": "[Co with 1 NH₃] + NH₃ → [Co with 2 NH₃]. It starts from a rebuilt surface, 0.15 eV below the prepared one in r²SCAN+rVV10, in which the Co atom has moved 2.9 Å and has 4 Cl as neighbours. With 2 NH₃, a form with a ligand on a neighbouring atom may lie lower. With 2 NH₃, the Co atom has moved 4.0 Å from its place in the rebuilt surface. HSE06-D3(BJ) and rev-vdW-DF2 are less sure here.", "r²SCAN+rVV10": -0.97, "HSE06-D3(BJ)": -0.96, "rev-vdW-DF2": -0.85, "RPBE": -0.2, "ωB97M-V": -1.05}], "agreement": {"margin": 0.03, "all methods but RPBE": {"on_each_member's_sign": {"agree": 2, "disagree": 0}, "on_each_pair's_order": {"agree": 1, "disagree": 0}}, "all methods": {"on_each_member's_sign": {"agree": 2, "disagree": 0}, "on_each_pair's_order": {"agree": 1, "disagree": 0}}, "HSE06-D3(BJ) against r²SCAN+rVV10": {"on_each_member's_sign": {"agree": 2, "disagree": 0}, "on_each_pair's_order": {"agree": 1, "disagree": 0}, "mean_difference": -0.045, "mean_absolute_difference_as_percent_of_the_mean_size": 4.3, "mean_absolute_difference_in_changes_between_members_as_percent_of_their_mean_size": 18.0}, "rev-vdW-DF2 against r²SCAN+rVV10": {"on_each_member's_sign": {"agree": 2, "disagree": 0}, "on_each_pair's_order": {"agree": 1, "disagree": 0}, "mean_difference": 0.19, "mean_absolute_difference_as_percent_of_the_mean_size": 14.9, "mean_absolute_difference_in_changes_between_members_as_percent_of_their_mean_size": 23.0}, "ωB97M-V against r²SCAN+rVV10": {"on_each_member's_sign": {"agree": 2, "disagree": 0}, "on_each_pair's_order": {"agree": 1, "disagree": 0}, "mean_difference": -0.13, "mean_absolute_difference_as_percent_of_the_mean_size": 10.2, "mean_absolute_difference_in_changes_between_members_as_percent_of_their_mean_size": 16.4}, "RPBE against r²SCAN+rVV10": {"on_each_member's_sign": {"agree": 2, "disagree": 0}, "on_each_pair's_order": {"agree": 1, "disagree": 0}, "mean_difference": 0.68, "mean_absolute_difference_as_percent_of_the_mean_size": 53.3, "mean_absolute_difference_in_changes_between_members_as_percent_of_their_mean_size": 29.5}}}, {"quantity": "the energy for the atom to leave with its ligands, in eV", "methods_and_checks": ["A model of a step in thermal atomic layer etching. Materials and reagents are varied systematically, so this pair needn't be a known or workable etch. Each value is the energy of its equation's right side less the left, so a large positive one is a very unfavourable step. What isn't in square brackets is a gas. Each gas is the one written molecule, though some would condense or form dimers, as those of Al and Ga do strongly. Plane-wave PAW DFT, with no zero-point terms. Learned potentials proposed the structures, r²SCAN+rVV10 converged them, and any other method is a single point on those. RPBE has no dispersion term, so can put a state that dispersion binds, as it does a large adsorbed molecule, far too high. This sort of step hasn't been checked against measurements on surfaces. With two or more ligands on the atom, one search alone can miss a far lower form. "], "members": [{"member": "1", "note": "[Co with 1 NH₃] → [vacancy] + CoCl₂(NH₃). It starts from a rebuilt surface, 0.15 eV below the prepared one in r²SCAN+rVV10, in which the Co atom has moved 2.9 Å and has 4 Cl as neighbours. HSE06-D3(BJ) and rev-vdW-DF2 are less sure here.", "r²SCAN+rVV10": 1.9, "HSE06-D3(BJ)": 1.85, "rev-vdW-DF2": 1.62, "RPBE": 0.45, "ωB97M-V": 1.92}, {"member": "2", "note": "[Co with 2 NH₃] → [vacancy] + CoCl₂(NH₃)₂. It starts from a rebuilt surface, 0.15 eV below the prepared one in r²SCAN+rVV10, in which the Co atom has moved 2.9 Å and has 4 Cl as neighbours. With 2 NH₃, a form with a ligand on a neighbouring atom may lie lower. With 2 NH₃, the Co atom has moved 4.0 Å from its place in the rebuilt surface. In r²SCAN+rVV10 another spin of CoCl₂(NH₃)₂ lies within 0.3 eV, which the other methods didn't calculate and may prefer. HSE06-D3(BJ) and rev-vdW-DF2 are less sure here.", "r²SCAN+rVV10": 1.76, "HSE06-D3(BJ)": 1.71, "rev-vdW-DF2": 1.57, "RPBE": -0.05, "ωB97M-V": 1.86}], "agreement": {"margin": 0.03, "all methods but RPBE": {"on_each_member's_sign": {"agree": 2, "disagree": 0}, "on_each_pair's_order": {"agree": 1, "disagree": 0}}, "all methods": {"on_each_member's_sign": {"agree": 1, "disagree": 1}, "on_each_pair's_order": {"agree": 1, "disagree": 0}}, "HSE06-D3(BJ) against r²SCAN+rVV10": {"on_each_member's_sign": {"agree": 2, "disagree": 0}, "on_each_pair's_order": {"agree": 1, "disagree": 0}, "mean_difference": -0.05, "mean_absolute_difference_as_percent_of_the_mean_size": 2.7, "mean_absolute_difference_in_changes_between_members_as_percent_of_their_mean_size": 0.0}, "rev-vdW-DF2 against r²SCAN+rVV10": {"on_each_member's_sign": {"agree": 2, "disagree": 0}, "on_each_pair's_order": {"agree": 1, "disagree": 0}, "mean_difference": -0.235, "mean_absolute_difference_as_percent_of_the_mean_size": 12.8, "mean_absolute_difference_in_changes_between_members_as_percent_of_their_mean_size": 64.3}, "ωB97M-V against r²SCAN+rVV10": {"on_each_member's_sign": {"agree": 2, "disagree": 0}, "on_each_pair's_order": {"agree": 1, "disagree": 0}, "mean_difference": 0.06, "mean_absolute_difference_as_percent_of_the_mean_size": 3.3, "mean_absolute_difference_in_changes_between_members_as_percent_of_their_mean_size": 57.1}, "RPBE against r²SCAN+rVV10": {"on_each_member's_sign": {"agree": 1, "disagree": 1}, "on_each_pair's_order": {"agree": 1, "disagree": 0}, "mean_difference": -1.63, "mean_absolute_difference_as_percent_of_the_mean_size": 89.1, "mean_absolute_difference_in_changes_between_members_as_percent_of_their_mean_size": 257.1}}}, {"quantity": "the energy of the whole removal from this site, in eV", "methods_and_checks": ["A model of a step in thermal atomic layer etching. Materials and reagents are varied systematically, so this pair needn't be a known or workable etch. Each value is the energy of its equation's right side less the left, so a large positive one is a very unfavourable step. What isn't in square brackets is a gas. Each gas is the one written molecule, though some would condense or form dimers, as those of Al and Ga do strongly. Plane-wave PAW DFT, with no zero-point terms. Learned potentials proposed the structures, r²SCAN+rVV10 converged them, and any other method is a single point on those. RPBE has no dispersion term, so can put a state that dispersion binds, as it does a large adsorbed molecule, far too high. This sort of step hasn't been checked against measurements on surfaces. With two or more ligands on the atom, one search alone can miss a far lower form. "], "members": [{"member": "1", "note": "[surface] + NH₃ → [vacancy] + CoCl₂(NH₃). It starts from a rebuilt surface, 0.15 eV below the prepared one in r²SCAN+rVV10, in which the Co atom has moved 2.9 Å and has 4 Cl as neighbours. HSE06-D3(BJ) and rev-vdW-DF2 are less sure here.", "r²SCAN+rVV10": 0.32, "HSE06-D3(BJ)": 0.17, "rev-vdW-DF2": 0.31, "RPBE": -0.53, "ωB97M-V": 0.16}, {"member": "2", "note": "[surface] + 2 NH₃ → [vacancy] + CoCl₂(NH₃)₂. It starts from a rebuilt surface, 0.15 eV below the prepared one in r²SCAN+rVV10, in which the Co atom has moved 2.9 Å and has 4 Cl as neighbours. In r²SCAN+rVV10 another spin of CoCl₂(NH₃)₂ lies within 0.3 eV, which the other methods didn't calculate and may prefer. HSE06-D3(BJ) and rev-vdW-DF2 are less sure here.", "r²SCAN+rVV10": -0.79, "HSE06-D3(BJ)": -0.93, "rev-vdW-DF2": -0.6, "RPBE": -1.24, "ωB97M-V": -0.95}], "agreement": {"margin": 0.03, "all methods but RPBE": {"on_each_member's_sign": {"agree": 2, "disagree": 0}, "on_each_pair's_order": {"agree": 1, "disagree": 0}}, "all methods": {"on_each_member's_sign": {"agree": 1, "disagree": 1}, "on_each_pair's_order": {"agree": 1, "disagree": 0}}, "HSE06-D3(BJ) against r²SCAN+rVV10": {"on_each_member's_sign": {"agree": 2, "disagree": 0}, "on_each_pair's_order": {"agree": 1, "disagree": 0}, "mean_difference": -0.145, "mean_absolute_difference_as_percent_of_the_mean_size": 26.1, "mean_absolute_difference_in_changes_between_members_as_percent_of_their_mean_size": 0.9}, "rev-vdW-DF2 against r²SCAN+rVV10": {"on_each_member's_sign": {"agree": 2, "disagree": 0}, "on_each_pair's_order": {"agree": 1, "disagree": 0}, "mean_difference": 0.09, "mean_absolute_difference_as_percent_of_the_mean_size": 18.0, "mean_absolute_difference_in_changes_between_members_as_percent_of_their_mean_size": 18.0}, "ωB97M-V against r²SCAN+rVV10": {"on_each_member's_sign": {"agree": 2, "disagree": 0}, "on_each_pair's_order": {"agree": 1, "disagree": 0}, "mean_difference": -0.16, "mean_absolute_difference_as_percent_of_the_mean_size": 28.8, "mean_absolute_difference_in_changes_between_members_as_percent_of_their_mean_size": 0.0}, "RPBE against r²SCAN+rVV10": {"on_each_member's_sign": {"agree": 1, "disagree": 1}, "on_each_pair's_order": {"agree": 1, "disagree": 0}, "mean_difference": -0.65, "mean_absolute_difference_as_percent_of_the_mean_size": 117.1, "mean_absolute_difference_in_changes_between_members_as_percent_of_their_mean_size": 36.0}}}, {"quantity": "the energy of the whole removal from the bulk crystal, in eV", "methods_and_checks": ["A model of a step in thermal atomic layer etching. Materials and reagents are varied systematically, so this pair needn't be a known or workable etch. Each value is the energy of its equation's right side less the left, so a large positive one is a very unfavourable step. What isn't in square brackets is a gas. Each gas is the one written molecule, though some would condense or form dimers, as those of Al and Ga do strongly. Plane-wave PAW DFT, with no zero-point terms. Learned potentials proposed the structures, r²SCAN+rVV10 converged them, and any other method is a single point on those. RPBE has no dispersion term, so can put a state that dispersion binds, as it does a large adsorbed molecule, far too high. This sort of step hasn't been checked against measurements on surfaces. With two or more ligands on the atom, one search alone can miss a far lower form. "], "members": [{"member": "1", "note": "[Co's share of the crystal] + NH₃ → CoCl₂(NH₃).", "r²SCAN+rVV10": 1.07, "HSE06-D3(BJ)": 1.15, "rev-vdW-DF2": 0.75, "RPBE": -0.13, "ωB97M-V": 1.21}, {"member": "2", "note": "[Co's share of the crystal] + 2 NH₃ → CoCl₂(NH₃)₂. In r²SCAN+rVV10 another spin of CoCl₂(NH₃)₂ lies within 0.3 eV, which the other methods didn't calculate and may prefer.", "r²SCAN+rVV10": -0.05, "HSE06-D3(BJ)": 0.04, "rev-vdW-DF2": -0.15, "RPBE": -0.84, "ωB97M-V": 0.1}], "agreement": {"margin": 0.03, "all methods but RPBE": {"on_each_member's_sign": {"agree": 1, "disagree": 1}, "on_each_pair's_order": {"agree": 1, "disagree": 0}}, "all methods": {"on_each_member's_sign": {"agree": 0, "disagree": 2}, "on_each_pair's_order": {"agree": 1, "disagree": 0}}, "HSE06-D3(BJ) against r²SCAN+rVV10": {"on_each_member's_sign": {"agree": 1, "disagree": 1}, "on_each_pair's_order": {"agree": 1, "disagree": 0}, "mean_difference": 0.085, "mean_absolute_difference_as_percent_of_the_mean_size": 15.2, "mean_absolute_difference_in_changes_between_members_as_percent_of_their_mean_size": 0.9}, "rev-vdW-DF2 against r²SCAN+rVV10": {"on_each_member's_sign": {"agree": 2, "disagree": 0}, "on_each_pair's_order": {"agree": 1, "disagree": 0}, "mean_difference": -0.21, "mean_absolute_difference_as_percent_of_the_mean_size": 37.5, "mean_absolute_difference_in_changes_between_members_as_percent_of_their_mean_size": 19.6}, "ωB97M-V against r²SCAN+rVV10": {"on_each_member's_sign": {"agree": 1, "disagree": 1}, "on_each_pair's_order": {"agree": 1, "disagree": 0}, "mean_difference": 0.145, "mean_absolute_difference_as_percent_of_the_mean_size": 25.9, "mean_absolute_difference_in_changes_between_members_as_percent_of_their_mean_size": 0.9}, "RPBE against r²SCAN+rVV10": {"on_each_member's_sign": {"agree": 1, "disagree": 1}, "on_each_pair's_order": {"agree": 1, "disagree": 0}, "mean_difference": -0.995, "mean_absolute_difference_as_percent_of_the_mean_size": 177.7, "mean_absolute_difference_in_changes_between_members_as_percent_of_their_mean_size": 36.6}}}]}